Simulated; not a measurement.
{"formula": "ZnTaNbO6", "space_group": "P2_12_12", "property": "effective masses", "method": {"name": "r²SCAN without spin–orbit coupling or phonons, as the bare bands' conductivity masses, averaged over each edge's carriers at 300 K", "program": "The DFT code and BoltzTraP2 26.3.1"}, "notes": ["A carrier's mass is the harmonic mean over directions.", "The distance to the next band is the least at one k-point, among the states within 0.1 eV of the edge.", "Spin–orbit coupling on its heavy atoms can change the masses markedly.", "Coordinates of k are in the reciprocal axes of the conventional cell.", "The remaining notes are on the crystal's structure and ground state.", "In a wide-gap oxide of Ti, V, Nb, Ta, Mo or W, the gap in r²SCAN is typically 0 to 15% below the measured edge of absorption, by our tests."], "caution": "Some of these results are doubtful; see the notes after them.", "structure": {"cell": {"a": 5.029, "b": 14.191, "c": 5.734}, "sites": [["Zn", "2a", 0, 0, 0.0753], ["Zn", "2b", 0, 0.5, 0.5899], ["Ta", "4c", 0.0059, 0.3392, 0.0727], ["Nb", "4c", 0.0057, 0.1589, 0.566], ["O", "4c", 0.1628, 0.0792, 0.3651], ["O", "4c", 0.1637, 0.4202, 0.8691], ["O", "4c", 0.1652, 0.7437, 0.3739], ["O", "4c", 0.1701, 0.7548, 0.8752], ["O", "4c", 0.1791, 0.096, 0.8525], ["O", "4c", 0.1792, 0.4039, 0.3563]], "relaxed_in": "r²SCAN", "starting_structure": "a guess, made by putting other elements into another crystal's structure, and relaxing or resizing it with learned potentials"}, "values": {"electron_mass_mₑ": 10, "electron_masses_by_direction_mₑ": {"along a": 5.4, "along b": 13, "along c": 36}, "electron_density_of_states_mass_mₑ": 18, "effective_density_of_conduction_states_at_300_K_per_cm3": 1.9e+21, "conduction_bottom_at": "near k = (0.4, 0, 0)", "distance_to_the_next_conduction_band_eV": 0.0, "hole_mass_mₑ": 3.0, "hole_masses_by_direction_mₑ": {"along a": 1.5, "along b": 4.0, "along c": 11}, "hole_density_of_states_mass_mₑ": 8.0, "effective_density_of_valence_states_at_300_K_per_cm3": 5.7e+20, "valence_top_at": "near k = (0.29, 0, 0.24)", "distance_to_the_next_valence_band_eV": 0.0}, "ground_state": {"method": "r²SCAN", "program": "dft", "energy_above_hull_meV_per_atom": 0, "magnetic_order": "none"}, "notes_on_the_results": {"on_the_method": {"known_error": "We have no test on bands as narrow as its electrons' and holes', whose masses depend strongly on the functional, and whose real carriers often hop as small polarons."}}, "run_times": {"this_property": ["r²SCAN single point with band energies, 5 runs (36 atoms, 24 k-points): from 17 s (bands at 33 k-points) to 2.2 min (bands at 320 k-points) on 16 vCPUs (AMD EPYC), summing to 7.3 min.", "r²SCAN single point with band energies, 2 runs (36 atoms, 24 k-points): 23 s (bands at 6 k-points) and 27 s (bands at 2 k-points) on 4 vCPUs (AMD EPYC).", "BoltzTraP2, band interpolation and Boltzmann transport (36 atoms, 14 bands, 445 irreducible k-points): 13 s on 4 vCPUs (AMD EPYC).", "Together these used 2.0 vCPU-hours."]}}